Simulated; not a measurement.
{"series": "Local modes of Au_Si–F_i in silicon, by charge", "what_changes": "the charge", "about": "These values are gathered from the members' own records, and the series may have further members that aren't given here. A pair of members is compared in the methods that have both. The methods disagree on it if two put it in opposite orders, each by more than any stated margin, and it's otherwise too close to tell if one is within that margin. Signs are counted likewise. A percentage is null where the mean size is within the margin. Agreement between methods doesn't show that they're right.", "quantities": [{"quantity": "the harmonic wavenumber of the highest local vibrational mode of the defect's light atoms and their neighbours, in cm⁻¹", "methods_and_checks": ["Plane-wave PAW DFT in VASP, by finite displacements, in cells of 64 to 224 sites. Each method relaxes the defect itself, on one fixed lattice. A mode counts as local only outside the host's phonon bands, so a defect with none may still vibrate faster than one whose mode lies in a gap between them. Another method's value is for the mode that is highest in r²SCAN, though it may not be that method's own highest. It's r²SCAN's value times their ratio, which may be from a smaller cell or fewer k-points. A small v is a vacancy. For modes of heavier atoms, r²SCAN passed a check against 45 measured lines in semiconductors, with none in an oxide. It found no mode for one. Its harmonic values of the rest were 2.0% off on average and 9% at worst, and its changes between defects in one host were 8% off, with the right sign in 269 of the 270 that were over 3%. HSE06 was about 2% off, and PBEsol and RPBE 3 to 4% too low."], "members": [{"member": "-1", "note": "In r²SCAN it lies 52% above the host's phonon bands. The light atom with the largest share is F (62%), which is nearest to Si at 1.63 Å.", "r²SCAN": 787.0, "HSE06": 806.0, "PBEsol": 743.0, "RPBE": 747.0}, {"member": "0", "note": "In r²SCAN it lies 59% above the host's phonon bands. The light atom with the largest share is F (63%), which is nearest to Si at 1.62 Å. Its spin is undecided.", "r²SCAN": 826.0, "HSE06": 842.0, "PBEsol": 773.0, "RPBE": 777.0}, {"member": "+1", "note": "In r²SCAN it lies 57% above the host's phonon bands. The light atom with the largest share is F (62%), which is nearest to Si at 1.62 Å.", "r²SCAN": 815.0, "HSE06": 818.0, "PBEsol": 769.0, "RPBE": 767.0}, {"member": "+2", "note": "In r²SCAN it lies 53% above the host's phonon bands. The light atom with the largest share is F (61%), which is nearest to Si at 1.63 Å.", "r²SCAN": 796.0, "HSE06": 802.0, "PBEsol": 757.0, "RPBE": 756.0}], "agreement": {"margin": 10.0, "all methods": {"on_each_member's_sign": {"agree": 4, "disagree": 0}, "on_each_pair's_order": {"agree": 4, "disagree": 0, "too_close_to_tell": 2}}, "HSE06 against r²SCAN": {"on_each_member's_sign": {"agree": 4, "disagree": 0}, "on_each_pair's_order": {"agree": 5, "disagree": 0, "too_close_to_tell": 1}, "mean_difference": 11.0, "mean_absolute_difference_as_percent_of_the_mean_size": 1.4, "mean_absolute_difference_in_changes_between_members_as_percent_of_their_mean_size": 42.6}, "PBEsol against r²SCAN": {"on_each_member's_sign": {"agree": 4, "disagree": 0}, "on_each_pair's_order": {"agree": 4, "disagree": 0, "too_close_to_tell": 2}, "mean_difference": -45.5, "mean_absolute_difference_as_percent_of_the_mean_size": 5.6, "mean_absolute_difference_in_changes_between_members_as_percent_of_their_mean_size": 32.4}, "RPBE against r²SCAN": {"on_each_member's_sign": {"agree": 4, "disagree": 0}, "on_each_pair's_order": {"agree": 4, "disagree": 0, "too_close_to_tell": 2}, "mean_difference": -44.2, "mean_absolute_difference_as_percent_of_the_mean_size": 5.5, "mean_absolute_difference_in_changes_between_members_as_percent_of_their_mean_size": 25.7}}}]}